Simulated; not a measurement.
{"property": "segregation of a dopant, solute or vacancy to a planar fault", "host": "SiC", "host_structure": "zinc-blende", "fault": "coherent twin boundary on (1 1 1)", "guest": "Tl on a site of Si, at a charge of −1", "series": ["Guests on sites of Si at the coherent twin boundary on (1 1 1) in zinc-blende SiC"], "definition": "A segregation energy is that of the cell with the guest at a site, less that with it at the reference, 8.5 Å from the fault's middle. A negative one means that the fault binds the guest. The twin is a rotated one, which keeps the crystal's polarity. The cell has a uniform background of opposite charge, and no free carriers. The record is for this charge alone, which needn't be the stable one. The fault is polar: in r²SCAN an electron's potential energy steps by +0.128 eV across it, as the height rises towards the cation face. So a negative guest lies 0.128 eV higher anywhere above the fault, until free carriers screen the step. Its energies are shifted to count from the crystal on the other side, with the repeated cell's own field taken out. Every method takes r²SCAN's step, so they agree more than they otherwise would.", "method": "r²SCAN, with plane waves and PAW, in a fixed periodic cell of 336 sites, in which the faults lie 18 Å apart and the guest 10.7 Å from its images. The learned potential PET-MAD, which knows no charge, relaxed 24 starts, with the guest or its neighbours pushed off each site. r²SCAN relaxed every atom, from each ideal site, shaken and without symmetry. The plane waves faded out smoothly about a cutoff of 390 eV, with Gaussian smearing of 0.01 eV, and energies are taken to zero width. The k-mesh was 2×2×1, shifted off Γ. The DFT code's search for lower electronic states ran on each final structure, and included magnetic ones. HSE06 and PBEsol repeated the main sites as single points on r²SCAN's structures, at 390 and 390 eV. The structures were scaled by 1.000 for PBEsol, which brings the pure host to that functional's own volume. There is no spin–orbit coupling, and no vibration or temperature. Neighbours are listed out to 2.30 Å, or to 1.22 times the nearest one's distance if that is more.", "known_errors": "No segregation energy has been checked against a measurement. Wider or longer cells moved ten guests' energies by 0.003 eV (3%) on average, and at most by 0.019. A search with about three times the starts, and harder shakes, changed one of 32 cases drawn at random by over 0.01 eV: an interstitial H, by 0.08. None of those guests had a lone pair.", "segregation_energy_on_the_site_nearest_the_fault's_middle_eV": {"r2SCAN": -0.02, "HSE06": -0.019, "PBEsol": -0.014}, "agreement": "The methods agree on the sign. They span 0.006, or 34% of their mean size.", "sites": [{"height_ang": -0.95, "segregation_energy_eV": {"r2SCAN": -0.02, "HSE06": -0.019, "PBEsol": -0.014}, "r2SCAN": {"without_the_guest": {"stacking": "hexagonal", "neighbours_ang": "3 C at 1.888, 1 C at 1.893", "bader_charge_e": 2.88}, "neighbours_ang": "3 C at 2.166, 1 C at 2.173", "move_off_the_site_ang": 0.0, "bader_charge_e": 0.79, "gap_on_a_mesh_that_misses_the_band_edges_eV": 1.57}}, {"height_ang": 1.57, "segregation_energy_eV": {"r2SCAN": 0.135, "HSE06": 0.141, "PBEsol": 0.148}, "r2SCAN": {"without_the_guest": {"stacking": "cubic", "neighbours_ang": "4 C at 1.885", "bader_charge_e": 2.9}, "neighbours_ang": "1 C at 2.159, 3 C at 2.176", "move_off_the_site_ang": 0.04, "bader_charge_e": 0.83, "gap_on_a_mesh_that_misses_the_band_edges_eV": 1.58}}, {"height_ang": -3.47, "segregation_energy_eV": {"r2SCAN": -0.001}, "r2SCAN": {"without_the_guest": {"stacking": "cubic", "neighbours_ang": "4 C at 1.886", "bader_charge_e": 2.89}, "neighbours_ang": "3 C at 2.163, 1 C at 2.174", "move_off_the_site_ang": 0.0, "bader_charge_e": 0.8, "gap_on_a_mesh_that_misses_the_band_edges_eV": 1.54}}, {"height_ang": 4.09, "segregation_energy_eV": {"r2SCAN": 0.134}, "r2SCAN": {"without_the_guest": {"stacking": "cubic", "neighbours_ang": "4 C at 1.886", "bader_charge_e": 2.89}, "neighbours_ang": "3 C at 2.165, 1 C at 2.171", "move_off_the_site_ang": 0.01, "bader_charge_e": 0.8, "gap_on_a_mesh_that_misses_the_band_edges_eV": 1.49}}, {"height_ang": 6.6, "segregation_energy_eV": {"r2SCAN": 0.13}, "r2SCAN": {"without_the_guest": {"stacking": "cubic", "neighbours_ang": "4 C at 1.886", "bader_charge_e": 2.89}, "neighbours_ang": "3 C at 2.164, 1 C at 2.171", "move_off_the_site_ang": 0.01, "bader_charge_e": 0.79, "gap_on_a_mesh_that_misses_the_band_edges_eV": 1.46}}, {"height_ang": -8.5, "role": "the reference", "stands_at_eV": 0.0, "r2SCAN": {"without_the_guest": {"stacking": "cubic", "neighbours_ang": "4 C at 1.886", "bader_charge_e": 2.89}, "neighbours_ang": "3 C at 2.164, 1 C at 2.172", "move_off_the_site_ang": 0.0, "bader_charge_e": 0.79, "gap_on_a_mesh_that_misses_the_band_edges_eV": 1.46}}], "clean_fault_r2SCAN": {"energy_mJ_per_m2": -2.4, "expansion_along_the_normal_ang": 0.007, "volume_for_each_site_ang3": 10.34}, "perfect_crystal_r2SCAN": {"space_group": "F-43m (216)", "unstrained_cell_to_which_the_indices_refer": {"a_ang": 4.356, "b_ang": 4.356, "c_ang": 4.356, "alpha": 90.0, "beta": 90.0, "gamma": 90.0}, "bulk_modulus_at_fixed_shape_and_sites_GPa": 227, "unstrained_gap_eV": 1.72}, "structures_r2SCAN": {"about": "The atoms are those nearest the guest, in Å from it, with z along the fault's normal.", "cell_ang": [[9.241, -5.336, 0.0], [0.0, 10.671, 0.0], [0.0, 0.0, 35.227]], "at_a_height_of_-0.95_ang": ["Tl 0.000 0.000 0.000", "C 1.765 1.019 -0.733", "C 0.000 -2.038 -0.733", "C -1.765 1.019 -0.733", "C 0.000 0.000 2.173", "Si 1.582 2.689 -0.017", "Si 3.120 0.026 -0.017", "Si -1.538 -2.714 -0.017", "Si 1.538 -2.714 -0.017", "Si -3.120 0.026 -0.017", "Si -1.582 2.689 -0.017", "Si 1.548 0.894 2.569", "Si 0.000 -1.788 2.569", "Si -1.575 0.910 -2.548", "Si 1.576 0.910 -2.548", "Si 0.000 -1.819 -2.548", "Si -1.549 0.894 2.570"], "at_the_reference": ["Tl 0.000 0.000 0.000", "C 1.765 1.019 -0.730", "C 0.000 -2.038 -0.730", "C -1.765 1.019 -0.730", "C 0.000 0.000 2.172", "Si 1.578 2.692 -0.019", "Si 3.120 0.020 -0.019", "Si -1.542 -2.712 -0.019", "Si 1.542 -2.712 -0.019", "Si -3.120 0.020 -0.019", "Si -1.577 2.692 -0.019", "Si -1.547 -0.893 2.560", "Si 1.547 -0.893 2.560", "Si 0.000 1.787 2.560", "Si 1.576 0.910 -2.546", "Si 0.000 -1.820 -2.546", "Si -1.576 0.910 -2.546"]}, "run_times": ["r²SCAN relaxation of the perfect crystal, in the DFT code (2 atoms): 8 s on 8 vCPUs (AMD EPYC).", "r²SCAN relaxation of a fault, with single points of it and of the perfect crystal, in the DFT code, 2 runs (28 to 56 atoms): 40 to 128 s each on 16 vCPUs (AMD EPYC).", "a search of a guest's sites and forms on the learned potential PET-MAD (336 atoms): 137 s on 16 vCPUs (Intel Xeon).", "r²SCAN runs of the wide cell without a guest, in the DFT code, 2 runs (336 atoms): 30 to 84 s each on 16 vCPUs (AMD EPYC, AMD EPYC 9755).", "r²SCAN relaxation and single point of a guest at one site, in the DFT code, 6 runs (336 atoms): 205 to 479 s each on 16 vCPUs (AMD EPYC, Intel Xeon).", "HSE06 single points on r²SCAN's structures, in the DFT code (336 atoms): 2,425 s on 32 vCPUs (AMD EPYC 9755).", "PBEsol search for the perfect crystal's volume, in the DFT code (2 atoms): 3 s on 8 vCPUs (AMD EPYC).", "PBEsol single points on r²SCAN's structures, in the DFT code, 3 runs (336 atoms): 143 to 367 s each on 16 vCPUs (Intel Xeon 6975P-C, Intel Xeon Platinum 8259CL)."]}